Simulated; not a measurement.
{"series": "Core-level shifts of the host's atoms around a guest on a site of Ga next to F on a site of O in β-Ga₂O₃", "what_changes": "the guest and the charge, and with them at times the shape or the kind of site", "about": "These values are gathered from the members' own records, and the series may have further members that aren't given here. A pair of members is compared in the methods that have both. The methods disagree on it if two put it in opposite orders, each by more than any stated margin, and it's otherwise too close to tell if one is within that margin. Signs are counted likewise. A percentage is null where the mean size is within the margin. Agreement between methods doesn't show that they're right.", "quantities": [{"quantity": "the O 1s shift of any O that is bonded to H, or else of the defect's own O, or else of the one whose bonds it changes most, or if our count of bonds finds none, of the one within 5.5 Å that has the largest initial-state shift, against its own site in the perfect crystal (or, if it's on none, the mean of the sites), in eV", "methods_and_checks": ["Each is a ΔSCF shift in VASP, with a whole core hole, on r²SCAN's structure in a cell of 170 sites, and is positive for a higher binding energy. A small v is a vacancy. This method missed its lab check: r²SCAN's shifts of hosts' atoms were a mean 56% off those measured for the same bonds at surfaces, at interfaces and in films, mostly too large at charged defects and too small at neutral ones, and its shifts of guests were 89% off. That of Si–H in silicon had the wrong sign, and no metal's line was checked."], "members": [{"member": "Be_Ga–F_O(0)", "note": "The O is on or near a site of its own, 1.6 Å from the nearest part of the defect, and has 1 Be at 1.61 Å and 3 Ga at 2.03 to 2.07 Å. The site of Ga that holds Be is of kind 1 of 2, which has 4 O at 1.84 to 1.87 Å in the perfect crystal. The site of O that holds F is of kind 3 of 3, which has 3 Ga at 1.84 to 1.94 Å in the perfect crystal. Another O's initial-state shift in r²SCAN is the other way, +0.22 eV against this one's -0.50.", "r²SCAN": -0.33, "HSE06": -0.34, "PBEsol": -0.33}, {"member": "Ca_Ga–F_O(0)", "note": "The O is on or near a site of its own, 2.1 Å from the nearest part of the defect, and has 2 Ga at 1.79 to 1.80 Å and 1 Ca at 2.15 Å. The site of O that holds F is of kind 3 of 3, which has 3 Ga at 1.84 to 1.94 Å in the perfect crystal. The site of Ga that holds Ca is of kind 2 of 2, which has 6 O at 1.94 to 2.07 Å in the perfect crystal. Another O's initial-state shift in r²SCAN is the other way, +0.50 eV against this one's -0.87.", "r²SCAN": -0.73, "HSE06": -0.75, "PBEsol": -0.69}], "agreement": {"margin": 0.1, "all methods": {"on_each_member's_sign": {"agree": 2, "disagree": 0}, "on_each_pair's_order": {"agree": 1, "disagree": 0}}, "HSE06 against r²SCAN": {"on_each_member's_sign": {"agree": 2, "disagree": 0}, "on_each_pair's_order": {"agree": 1, "disagree": 0}, "mean_difference": -0.015, "mean_absolute_difference_as_percent_of_the_mean_size": 2.8, "mean_absolute_difference_in_changes_between_members_as_percent_of_their_mean_size": 2.5}, "PBEsol against r²SCAN": {"on_each_member's_sign": {"agree": 2, "disagree": 0}, "on_each_pair's_order": {"agree": 1, "disagree": 0}, "mean_difference": 0.02, "mean_absolute_difference_as_percent_of_the_mean_size": 3.8, "mean_absolute_difference_in_changes_between_members_as_percent_of_their_mean_size": 10.0}}}]}